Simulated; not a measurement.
{"formula": "K3HgPb4", "space_group": "Pmmn", "property": "plasma frequency and Fermi velocity", "method": {"name": "r²SCAN", "program": "The DFT code and BoltzTraP2 26.3.1", "known_error": "In our tests on 28 metals, its plasma frequencies missed the measured ones by 13% in the median and were mostly too high, most of all in the magnets Fe and FeSn, at 1.7 and 2.6 times the measured."}, "notes": ["BoltzTraP2 interpolated the bands from 420 irreducible k-points. The sums over the Fermi surface are at 300 K, without spin–orbit coupling. The plasma frequency is Drude's, unscreened. All electrons are taken to have one mean free path λ, which isn't calculated. Correlations that make electrons heavier are left out."], "structure": {"origin_choice": 2, "cell": {"a": 7.031, "b": 13.014, "c": 6.837}, "sites": [["K", "2a", 0.25, 0.25, 0.0545], ["K", "4e", 0.25, 0.0009, 0.6764], ["Hg", "2b", 0.25, 0.75, 0.8099], ["Pb", "4e", 0.25, 0.6223, 0.1802], ["Pb", "4f", 0.4904, 0.25, 0.543]], "relaxed_in": "r²SCAN", "starting_structure": "a guess, made by putting other elements into another crystal's structure, and relaxing or resizing it with learned potentials"}, "values": {"plasma_frequency_eV": 2.35, "rms_fermi_velocity_1e5_m_per_s": 5.23, "resistivity_times_mean_free_path_1e-16_ohm_m2": 49.1, "lowest_plasma_frequency_eV": 0.96, "highest_plasma_frequency_eV": 3.04, "resistivity_times_mean_free_path_along_best_axis_1e-16_ohm_m2": 34.6, "resistivity_times_mean_free_path_along_worst_axis_1e-16_ohm_m2": 214}, "ground_state": {"method": "r²SCAN", "program": "dft", "energy_above_hull_meV_per_atom": 22, "magnetic_order": "none"}, "notes_on_the_results": {"notes": ["The plasma frequency is 3.04 eV along a, 2.54 along c and 0.96 along b, with a root mean square of 2.35. On their own k-mesh, these sums have 0.30 states per eV and atom at the Fermi level.", "The resistivity times λ is 34.6 × 10⁻¹⁶ Ω m² along a, 36.4 along c and 214 along b, with a harmonic mean of 49.1."]}, "run_times": {"this_property": ["r²SCAN single point with band energies, 7 runs (16 atoms, 72 k-points): from 19 s (bands at 36 k-points) to 85 s (bands at 320 k-points) on 16 vCPUs (Intel Xeon), summing to 6.5 min.", "BoltzTraP2, band interpolation and Boltzmann transport, 4 runs (16 atoms, 6 bands): from 3 s (36 irreducible k-points) to 5 s (420 irreducible k-points) on 4 vCPUs (AMD EPYC), summing to 15 s.", "Together these used 1.8 vCPU-hours."]}}